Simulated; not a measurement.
{"series": "Diffusion of C along grain boundaries of Co (fcc)", "what_changes": "the boundary", "about": "These values are gathered from the members' own records, and the series may have further members that aren't given here. A pair of members is compared in the methods that have both. The methods disagree on it if two put it in opposite orders, each by more than any stated margin, and it's otherwise too close to tell if one is within that margin. Signs are counted likewise. A percentage is null where the mean size is within the margin. Agreement between methods doesn't show that they're right.", "quantities": [{"quantity": "activation energy in the easiest direction, in eV", "methods_and_checks": ["Each activation energy counts from the lowest state in its own cell, so a boundary that binds the mover can have a higher one than the crystal and still carry more. H, B, C, N and O were made to travel only as interstitials. This sort missed its lab check, of activation energies in metals. Differences between guests in one metal were off by 0.41 eV, or 148% of their measured size. Differences between metals' self-diffusion were off by 0.50 eV, or 54% of their measured size. Most guests' measurements are of the triple product, which includes segregation, and were compared with the route's top over the guest in the perfect crystal. The median of three of our higher-energy boundaries stood for a polycrystal. Each was taken in its easiest direction, though a real polycrystal needs the harder ones too."], "members": [{"member": "Σ3 (111)[1-10] symmetric tilt boundary"}, {"member": "Σ11 (113)[1-10] symmetric tilt boundary"}, {"member": "Σ3 (112)[1-10] symmetric tilt boundary"}, {"member": "Σ9 (221)[1-10] symmetric tilt boundary"}, {"member": "Σ5 (310)[001] symmetric tilt boundary"}]}, {"quantity": "segregation energy of the lowest state, in eV (negative where it's bound)", "methods_and_checks": ["Each activation energy counts from the lowest state in its own cell, so a boundary that binds the mover can have a higher one than the crystal and still carry more. H, B, C, N and O were made to travel only as interstitials. This sort missed its lab check, of activation energies in metals. Differences between guests in one metal were off by 0.41 eV, or 148% of their measured size. Differences between metals' self-diffusion were off by 0.50 eV, or 54% of their measured size. Most guests' measurements are of the triple product, which includes segregation, and were compared with the route's top over the guest in the perfect crystal. The median of three of our higher-energy boundaries stood for a polycrystal. Each was taken in its easiest direction, though a real polycrystal needs the harder ones too."], "members": [{"member": "Σ3 (111)[1-10] symmetric tilt boundary"}, {"member": "Σ11 (113)[1-10] symmetric tilt boundary"}, {"member": "Σ3 (112)[1-10] symmetric tilt boundary"}, {"member": "Σ9 (221)[1-10] symmetric tilt boundary"}, {"member": "Σ5 (310)[001] symmetric tilt boundary"}]}, {"quantity": "activation energy in the easiest direction less the perfect crystal's, in eV", "methods_and_checks": ["Each activation energy counts from the lowest state in its own cell, so a boundary that binds the mover can have a higher one than the crystal and still carry more. H, B, C, N and O were made to travel only as interstitials. This sort missed its lab check, of activation energies in metals. Differences between guests in one metal were off by 0.41 eV, or 148% of their measured size. Differences between metals' self-diffusion were off by 0.50 eV, or 54% of their measured size. Most guests' measurements are of the triple product, which includes segregation, and were compared with the route's top over the guest in the perfect crystal. The median of three of our higher-energy boundaries stood for a polycrystal. Each was taken in its easiest direction, though a real polycrystal needs the harder ones too."], "members": [{"member": "Σ3 (111)[1-10] symmetric tilt boundary"}, {"member": "Σ11 (113)[1-10] symmetric tilt boundary"}, {"member": "Σ3 (112)[1-10] symmetric tilt boundary"}, {"member": "Σ9 (221)[1-10] symmetric tilt boundary"}, {"member": "Σ5 (310)[001] symmetric tilt boundary"}]}, {"quantity": "activation energy of that mover's dilute flux in the easiest direction less the perfect crystal's, in eV (with the segregation energy counted)", "methods_and_checks": ["Each activation energy counts from the lowest state in its own cell, so a boundary that binds the mover can have a higher one than the crystal and still carry more. H, B, C, N and O were made to travel only as interstitials. This sort missed its lab check, of activation energies in metals. Differences between guests in one metal were off by 0.41 eV, or 148% of their measured size. Differences between metals' self-diffusion were off by 0.50 eV, or 54% of their measured size. Most guests' measurements are of the triple product, which includes segregation, and were compared with the route's top over the guest in the perfect crystal. The median of three of our higher-energy boundaries stood for a polycrystal. Each was taken in its easiest direction, though a real polycrystal needs the harder ones too."], "members": [{"member": "Σ3 (111)[1-10] symmetric tilt boundary"}, {"member": "Σ11 (113)[1-10] symmetric tilt boundary"}, {"member": "Σ3 (112)[1-10] symmetric tilt boundary"}, {"member": "Σ9 (221)[1-10] symmetric tilt boundary"}, {"member": "Σ5 (310)[001] symmetric tilt boundary"}]}]}